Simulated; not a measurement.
{"series": "On fluorinated α-Al₂O₃(0001), with 10.2 F per nm², one Al atom takes 1 of a neutral base", "what_changes": "the ligand", "about": "These values are gathered from the members' own records, and the series may have further members that aren't given here. A pair of members is compared in the methods that have both. The methods disagree on it if two put it in opposite orders, each by more than any stated margin, and it's otherwise too close to tell if one is within that margin. Signs are counted likewise. A percentage is null where the mean size is within the margin. Agreement between methods doesn't show that they're right.", "quantities": [{"quantity": "the energy to take up the last ligand, in eV", "methods_and_checks": ["A model of a step in thermal atomic layer etching. Materials and reagents are varied systematically, so this pair needn't be a known or workable etch. Each value is the energy of its equation's right side less the left, so a large positive one is a very unfavourable step. What isn't in square brackets is a gas. Each gas is the one written molecule, though some would condense or form dimers, as those of Al and Ga do strongly. Plane-wave PAW DFT, with no zero-point terms. Learned potentials proposed the structures, r²SCAN+rVV10 converged them, and any other method is a single point on those. RPBE has no dispersion term, so can put a state that dispersion binds, as it does a large adsorbed molecule, far too high. This sort of step hasn't been checked against measurements on surfaces. With two or more ligands on the atom, one search alone can miss a far lower form. "], "members": [{"member": "CH₃CN", "note": "[surface] + CH₃CN → [Al with 1 CH₃CN]. It starts from a rebuilt surface, 0.97 eV below the prepared one in r²SCAN+rVV10, in which the Al atom has moved 5.5 Å and has 3 F and 3 O as neighbours. With 1 CH₃CN, 1 of the surface's own F has gone to a new site, and that state's energy includes this, on which the methods can differ much. Its own record lists a doubt.", "r²SCAN+rVV10": -1.87, "HSE06-D3(BJ)": -1.89, "rev-vdW-DF2": -1.75, "RPBE": -1.26, "ωB97M-V": -1.79}, {"member": "CO", "note": "[surface] + CO → [Al with 1 CO]. It starts from a rebuilt surface, 0.97 eV below the prepared one in r²SCAN+rVV10, in which the Al atom has moved 5.5 Å and has 3 F and 3 O as neighbours. With 1 CO, 1 of the surface's own F has gone to a new site, and that state's energy includes this, on which the methods can differ much. Its own record lists a doubt.", "r²SCAN+rVV10": -0.63, "HSE06-D3(BJ)": -0.63, "rev-vdW-DF2": -0.59, "RPBE": -0.39, "ωB97M-V": -0.49}, {"member": "DME", "note": "[surface] + DME → [Al with 1 DME]. It starts from a rebuilt surface, 0.97 eV below the prepared one in r²SCAN+rVV10, in which the Al atom has moved 5.5 Å and has 3 F and 3 O as neighbours. With 1 DME, 1 of the surface's own F has gone to a new site, and that state's energy includes this, on which the methods can differ much. DME is 1,2-dimethoxyethane. By a learned potential, the surface with 1 DME on its Al atom is metastable by about 0.7 eV. Its own record lists a doubt.", "r²SCAN+rVV10": -2.28, "HSE06-D3(BJ)": -2.14, "rev-vdW-DF2": -1.99, "RPBE": -0.56, "ωB97M-V": -2.34}, {"member": "NH₃", "note": "[surface] + NH₃ → [Al with 1 NH₃]. It starts from a rebuilt surface, 0.97 eV below the prepared one in r²SCAN+rVV10, in which the Al atom has moved 5.5 Å and has 3 F and 3 O as neighbours. With 1 NH₃, 1 of the surface's own F has gone to a new site, and that state's energy includes this, on which the methods can differ much. Its own record lists a doubt.", "r²SCAN+rVV10": -2.02, "HSE06-D3(BJ)": -2.03, "rev-vdW-DF2": -1.9, "RPBE": -1.59, "ωB97M-V": -1.95}, {"member": "NMe₃", "note": "[surface] + NMe₃ → [Al with 1 NMe₃]. It starts from a rebuilt surface, 0.97 eV below the prepared one in r²SCAN+rVV10, in which the Al atom has moved 5.5 Å and has 3 F and 3 O as neighbours. With 1 NMe₃, 1 of the surface's own F has gone to a new site, and that state's energy includes this, on which the methods can differ much. NMe₃ is trimethylamine. By a learned potential, the surface with 1 NMe₃ on its Al atom is metastable by about 0.5 eV. Its own record lists a doubt.", "r²SCAN+rVV10": -1.63, "HSE06-D3(BJ)": -1.6, "rev-vdW-DF2": -1.46, "RPBE": -0.64, "ωB97M-V": -1.64}, {"member": "N₂H₄", "note": "[surface] + N₂H₄ → [Al with 1 N₂H₄]. It starts from a rebuilt surface, 0.97 eV below the prepared one in r²SCAN+rVV10, in which the Al atom has moved 5.5 Å and has 3 F and 3 O as neighbours. With 1 N₂H₄, 1 of the surface's own F has gone to a new site, and that state's energy includes this, on which the methods can differ much. Its own record lists a doubt.", "r²SCAN+rVV10": -2.52, "HSE06-D3(BJ)": -2.48, "rev-vdW-DF2": -2.32, "RPBE": -1.64, "ωB97M-V": -2.43}, {"member": "PEt₃", "note": "[surface] + PEt₃ → [Al with 1 PEt₃]. It starts from a rebuilt surface, 0.97 eV below the prepared one in r²SCAN+rVV10, in which the Al atom has moved 5.5 Å and has 3 F and 3 O as neighbours. With 1 PEt₃, 1 of the surface's own F has gone to a new site, and that state's energy includes this, on which the methods can differ much. PEt₃ is triethylphosphine. Its own record lists a doubt.", "r²SCAN+rVV10": -2.13, "HSE06-D3(BJ)": -2.24, "rev-vdW-DF2": -1.91, "RPBE": -0.85, "ωB97M-V": -2.06}, {"member": "PMe₃", "note": "[surface] + PMe₃ → [Al with 1 PMe₃]. It starts from a rebuilt surface, 0.97 eV below the prepared one in r²SCAN+rVV10, in which the Al atom has moved 5.5 Å and has 3 F and 3 O as neighbours. With 1 PMe₃, 1 of the surface's own F has gone to a new site, and that state's energy includes this, on which the methods can differ much. PMe₃ is trimethylphosphine. By a learned potential, the surface with 1 PMe₃ on its Al atom is metastable by about 0.3 eV. Its own record lists a doubt.", "r²SCAN+rVV10": -1.93, "HSE06-D3(BJ)": -2.04, "rev-vdW-DF2": -1.74, "RPBE": -0.97, "ωB97M-V": -1.83}, {"member": "THF", "note": "[surface] + THF → [Al with 1 THF]. It starts from a rebuilt surface, 0.97 eV below the prepared one in r²SCAN+rVV10, in which the Al atom has moved 5.5 Å and has 3 F and 3 O as neighbours. With 1 THF, 1 of the surface's own F has gone to a new site, and that state's energy includes this, on which the methods can differ much. THF is tetrahydrofuran. Its own record lists a doubt.", "r²SCAN+rVV10": -2.12, "HSE06-D3(BJ)": -2.06, "rev-vdW-DF2": -1.92, "RPBE": -1.13, "ωB97M-V": -2.12}, {"member": "TMEDA", "note": "[surface] + TMEDA → [Al with 1 TMEDA]. It starts from a rebuilt surface, 0.97 eV below the prepared one in r²SCAN+rVV10, in which the Al atom has moved 5.5 Å and has 3 F and 3 O as neighbours. With 1 TMEDA, 1 of the surface's own F has gone to a new site, and that state's energy includes this, on which the methods can differ much. TMEDA is tetramethylethylenediamine. Its own record lists a doubt.", "r²SCAN+rVV10": -2.29, "HSE06-D3(BJ)": -2.18, "rev-vdW-DF2": -1.95, "RPBE": -0.13, "ωB97M-V": -2.39}, {"member": "en", "note": "[surface] + en → [Al with 1 en]. It starts from a rebuilt surface, 0.97 eV below the prepared one in r²SCAN+rVV10, in which the Al atom has moved 5.5 Å and has 3 F and 3 O as neighbours. With 1 en, 1 of the surface's own F has gone to a new site, and that state's energy includes this, on which the methods can differ much. en is ethylenediamine. By a learned potential, the surface with 1 en on its Al atom is metastable by about 0.7 eV. Its own record lists a doubt.", "r²SCAN+rVV10": -3.19, "HSE06-D3(BJ)": -3.17, "rev-vdW-DF2": -2.95, "RPBE": -1.88, "ωB97M-V": -3.15}, {"member": "py", "note": "[surface] + pyridine → [Al with 1 py]. It starts from a rebuilt surface, 0.97 eV below the prepared one in r²SCAN+rVV10, in which the Al atom has moved 5.5 Å and has 3 F and 3 O as neighbours. With 1 py, 1 of the surface's own F has gone to a new site, and that state's energy includes this, on which the methods can differ much. py is pyridine. By a learned potential, the surface with 1 py on its Al atom is metastable by about 0.3 eV. Its own record lists a doubt.", "r²SCAN+rVV10": -2.2, "HSE06-D3(BJ)": -2.23, "rev-vdW-DF2": -2.06, "RPBE": -1.36, "ωB97M-V": -2.18}], "agreement": {"margin": 0.03, "all methods but RPBE": {"on_each_member's_sign": {"agree": 12, "disagree": 0}, "on_each_pair's_order": {"agree": 53, "disagree": 6, "too_close_to_tell": 7}}, "all methods": {"on_each_member's_sign": {"agree": 12, "disagree": 0}, "on_each_pair's_order": {"agree": 39, "disagree": 24, "too_close_to_tell": 3}}, "HSE06-D3(BJ) against r²SCAN+rVV10": {"on_each_member's_sign": {"agree": 12, "disagree": 0}, "on_each_pair's_order": {"agree": 56, "disagree": 4, "too_close_to_tell": 6}, "mean_difference": 0.01, "mean_absolute_difference_as_percent_of_the_mean_size": 2.7, "mean_absolute_difference_in_changes_between_members_as_percent_of_their_mean_size": 14.0}, "rev-vdW-DF2 against r²SCAN+rVV10": {"on_each_member's_sign": {"agree": 12, "disagree": 0}, "on_each_pair's_order": {"agree": 58, "disagree": 2, "too_close_to_tell": 6}, "mean_difference": 0.189, "mean_absolute_difference_as_percent_of_the_mean_size": 9.1, "mean_absolute_difference_in_changes_between_members_as_percent_of_their_mean_size": 14.9}, "ωB97M-V against r²SCAN+rVV10": {"on_each_member's_sign": {"agree": 12, "disagree": 0}, "on_each_pair's_order": {"agree": 64, "disagree": 0, "too_close_to_tell": 2}, "mean_difference": 0.0367, "mean_absolute_difference_as_percent_of_the_mean_size": 3.1, "mean_absolute_difference_in_changes_between_members_as_percent_of_their_mean_size": 12.9}, "RPBE against r²SCAN+rVV10": {"on_each_member's_sign": {"agree": 12, "disagree": 0}, "on_each_pair's_order": {"agree": 42, "disagree": 22, "too_close_to_tell": 2}, "mean_difference": 1.03, "mean_absolute_difference_as_percent_of_the_mean_size": 50.0, "mean_absolute_difference_in_changes_between_members_as_percent_of_their_mean_size": 97.1}}}, {"quantity": "the energy for the atom to leave with its ligands, in eV", "methods_and_checks": ["A model of a step in thermal atomic layer etching. Materials and reagents are varied systematically, so this pair needn't be a known or workable etch. Each value is the energy of its equation's right side less the left, so a large positive one is a very unfavourable step. What isn't in square brackets is a gas. Each gas is the one written molecule, though some would condense or form dimers, as those of Al and Ga do strongly. Plane-wave PAW DFT, with no zero-point terms. Learned potentials proposed the structures, r²SCAN+rVV10 converged them, and any other method is a single point on those. RPBE has no dispersion term, so can put a state that dispersion binds, as it does a large adsorbed molecule, far too high. This sort of step hasn't been checked against measurements on surfaces. With two or more ligands on the atom, one search alone can miss a far lower form. "], "members": [{"member": "CH₃CN", "note": "[Al with 1 CH₃CN] → [vacancy] + AlF₃(CH₃CN). It starts from a rebuilt surface, 0.97 eV below the prepared one in r²SCAN+rVV10, in which the Al atom has moved 5.5 Å and has 3 F and 3 O as neighbours. With 1 CH₃CN, 1 of the surface's own F has gone to a new site, and that state's energy includes this, on which the methods can differ much. Its own record lists a doubt.", "r²SCAN+rVV10": 4.83, "HSE06-D3(BJ)": 4.75, "rev-vdW-DF2": 4.29, "RPBE": 2.98, "ωB97M-V": 4.69}, {"member": "CO", "note": "[Al with 1 CO] → [vacancy] + AlF₃(CO). It starts from a rebuilt surface, 0.97 eV below the prepared one in r²SCAN+rVV10, in which the Al atom has moved 5.5 Å and has 3 F and 3 O as neighbours. With 1 CO, 1 of the surface's own F has gone to a new site, and that state's energy includes this, on which the methods can differ much. Its own record lists a doubt.", "r²SCAN+rVV10": 4.34, "HSE06-D3(BJ)": 4.23, "rev-vdW-DF2": 3.83, "RPBE": 2.74, "ωB97M-V": 4.17}, {"member": "DME", "note": "[Al with 1 DME] → [vacancy] + AlF₃(DME). It starts from a rebuilt surface, 0.97 eV below the prepared one in r²SCAN+rVV10, in which the Al atom has moved 5.5 Å and has 3 F and 3 O as neighbours. With 1 DME, 1 of the surface's own F has gone to a new site, and that state's energy includes this, on which the methods can differ much. By a learned potential, the surface with 1 DME on its Al atom is metastable by about 0.7 eV. Its own record lists a doubt.", "r²SCAN+rVV10": 4.97, "HSE06-D3(BJ)": 4.86, "rev-vdW-DF2": 4.39, "RPBE": 2.52, "ωB97M-V": 4.93}, {"member": "NH₃", "note": "[Al with 1 NH₃] → [vacancy] + AlF₃(NH₃). It starts from a rebuilt surface, 0.97 eV below the prepared one in r²SCAN+rVV10, in which the Al atom has moved 5.5 Å and has 3 F and 3 O as neighbours. With 1 NH₃, 1 of the surface's own F has gone to a new site, and that state's energy includes this, on which the methods can differ much. Its own record lists a doubt.", "r²SCAN+rVV10": 4.6, "HSE06-D3(BJ)": 4.5, "rev-vdW-DF2": 4.08, "RPBE": 2.96, "ωB97M-V": 4.45}, {"member": "NMe₃", "note": "[Al with 1 NMe₃] → [vacancy] + AlF₃(NMe₃). It starts from a rebuilt surface, 0.97 eV below the prepared one in r²SCAN+rVV10, in which the Al atom has moved 5.5 Å and has 3 F and 3 O as neighbours. With 1 NMe₃, 1 of the surface's own F has gone to a new site, and that state's energy includes this, on which the methods can differ much. By a learned potential, the surface with 1 NMe₃ on its Al atom is metastable by about 0.5 eV. Its own record lists a doubt.", "r²SCAN+rVV10": 3.96, "HSE06-D3(BJ)": 3.88, "rev-vdW-DF2": 3.45, "RPBE": 1.99, "ωB97M-V": 3.88}, {"member": "N₂H₄", "note": "[Al with 1 N₂H₄] → [vacancy] + AlF₃(N₂H₄). It starts from a rebuilt surface, 0.97 eV below the prepared one in r²SCAN+rVV10, in which the Al atom has moved 5.5 Å and has 3 F and 3 O as neighbours. With 1 N₂H₄, 1 of the surface's own F has gone to a new site, and that state's energy includes this, on which the methods can differ much. Its own record lists a doubt.", "r²SCAN+rVV10": 5.05, "HSE06-D3(BJ)": 4.96, "rev-vdW-DF2": 4.49, "RPBE": 3.05, "ωB97M-V": 4.92}, {"member": "PEt₃", "note": "[Al with 1 PEt₃] → [vacancy] + AlF₃(PEt₃). It starts from a rebuilt surface, 0.97 eV below the prepared one in r²SCAN+rVV10, in which the Al atom has moved 5.5 Å and has 3 F and 3 O as neighbours. With 1 PEt₃, 1 of the surface's own F has gone to a new site, and that state's energy includes this, on which the methods can differ much. Its own record lists a doubt.", "r²SCAN+rVV10": 4.79, "HSE06-D3(BJ)": 4.75, "rev-vdW-DF2": 4.19, "RPBE": 2.35, "ωB97M-V": 4.71}, {"member": "PMe₃", "note": "[Al with 1 PMe₃] → [vacancy] + AlF₃(PMe₃). It starts from a rebuilt surface, 0.97 eV below the prepared one in r²SCAN+rVV10, in which the Al atom has moved 5.5 Å and has 3 F and 3 O as neighbours. With 1 PMe₃, 1 of the surface's own F has gone to a new site, and that state's energy includes this, on which the methods can differ much. By a learned potential, the surface with 1 PMe₃ on its Al atom is metastable by about 0.3 eV. Its own record lists a doubt.", "r²SCAN+rVV10": 4.7, "HSE06-D3(BJ)": 4.66, "rev-vdW-DF2": 4.13, "RPBE": 2.52, "ωB97M-V": 4.6}, {"member": "THF", "note": "[Al with 1 THF] → [vacancy] + AlF₃(THF). It starts from a rebuilt surface, 0.97 eV below the prepared one in r²SCAN+rVV10, in which the Al atom has moved 5.5 Å and has 3 F and 3 O as neighbours. With 1 THF, 1 of the surface's own F has gone to a new site, and that state's energy includes this, on which the methods can differ much. Its own record lists a doubt.", "r²SCAN+rVV10": 4.77, "HSE06-D3(BJ)": 4.66, "rev-vdW-DF2": 4.21, "RPBE": 2.75, "ωB97M-V": 4.68}, {"member": "TMEDA", "note": "[Al with 1 TMEDA] → [vacancy] + AlF₃(TMEDA). It starts from a rebuilt surface, 0.97 eV below the prepared one in r²SCAN+rVV10, in which the Al atom has moved 5.5 Å and has 3 F and 3 O as neighbours. With 1 TMEDA, 1 of the surface's own F has gone to a new site, and that state's energy includes this, on which the methods can differ much. Its own record lists a doubt.", "r²SCAN+rVV10": 4.44, "HSE06-D3(BJ)": 4.36, "rev-vdW-DF2": 3.84, "RPBE": 1.67, "ωB97M-V": 4.45}, {"member": "en", "note": "[Al with 1 en] → [vacancy] + AlF₃(en). It starts from a rebuilt surface, 0.97 eV below the prepared one in r²SCAN+rVV10, in which the Al atom has moved 5.5 Å and has 3 F and 3 O as neighbours. With 1 en, 1 of the surface's own F has gone to a new site, and that state's energy includes this, on which the methods can differ much. By a learned potential, the surface with 1 en on its Al atom is metastable by about 0.7 eV. Its own record lists a doubt.", "r²SCAN+rVV10": 5.45, "HSE06-D3(BJ)": 5.36, "rev-vdW-DF2": 4.89, "RPBE": 3.2, "ωB97M-V": 5.35}, {"member": "py", "note": "[Al with 1 py] → [vacancy] + AlF₃(py). It starts from a rebuilt surface, 0.97 eV below the prepared one in r²SCAN+rVV10, in which the Al atom has moved 5.5 Å and has 3 F and 3 O as neighbours. With 1 py, 1 of the surface's own F has gone to a new site, and that state's energy includes this, on which the methods can differ much. By a learned potential, the surface with 1 py on its Al atom is metastable by about 0.3 eV. Its own record lists a doubt.", "r²SCAN+rVV10": 4.65, "HSE06-D3(BJ)": 4.58, "rev-vdW-DF2": 4.11, "RPBE": 2.69, "ωB97M-V": 4.55}], "agreement": {"margin": 0.03, "all methods but RPBE": {"on_each_member's_sign": {"agree": 12, "disagree": 0}, "on_each_pair's_order": {"agree": 57, "disagree": 0, "too_close_to_tell": 9}}, "all methods": {"on_each_member's_sign": {"agree": 12, "disagree": 0}, "on_each_pair's_order": {"agree": 40, "disagree": 18, "too_close_to_tell": 8}}, "HSE06-D3(BJ) against r²SCAN+rVV10": {"on_each_member's_sign": {"agree": 12, "disagree": 0}, "on_each_pair's_order": {"agree": 63, "disagree": 0, "too_close_to_tell": 3}, "mean_difference": -0.0833, "mean_absolute_difference_as_percent_of_the_mean_size": 1.8, "mean_absolute_difference_in_changes_between_members_as_percent_of_their_mean_size": 6.5}, "rev-vdW-DF2 against r²SCAN+rVV10": {"on_each_member's_sign": {"agree": 12, "disagree": 0}, "on_each_pair's_order": {"agree": 62, "disagree": 0, "too_close_to_tell": 4}, "mean_difference": -0.554, "mean_absolute_difference_as_percent_of_the_mean_size": 11.8, "mean_absolute_difference_in_changes_between_members_as_percent_of_their_mean_size": 8.6}, "ωB97M-V against r²SCAN+rVV10": {"on_each_member's_sign": {"agree": 12, "disagree": 0}, "on_each_pair's_order": {"agree": 61, "disagree": 0, "too_close_to_tell": 5}, "mean_difference": -0.0975, "mean_absolute_difference_as_percent_of_the_mean_size": 2.1, "mean_absolute_difference_in_changes_between_members_as_percent_of_their_mean_size": 13.0}, "RPBE against r²SCAN+rVV10": {"on_each_member's_sign": {"agree": 12, "disagree": 0}, "on_each_pair's_order": {"agree": 45, "disagree": 17, "too_close_to_tell": 4}, "mean_difference": -2.09, "mean_absolute_difference_as_percent_of_the_mean_size": 44.4, "mean_absolute_difference_in_changes_between_members_as_percent_of_their_mean_size": 93.8}}}, {"quantity": "the energy of the whole removal from this site, in eV", "methods_and_checks": ["A model of a step in thermal atomic layer etching. Materials and reagents are varied systematically, so this pair needn't be a known or workable etch. Each value is the energy of its equation's right side less the left, so a large positive one is a very unfavourable step. What isn't in square brackets is a gas. Each gas is the one written molecule, though some would condense or form dimers, as those of Al and Ga do strongly. Plane-wave PAW DFT, with no zero-point terms. Learned potentials proposed the structures, r²SCAN+rVV10 converged them, and any other method is a single point on those. RPBE has no dispersion term, so can put a state that dispersion binds, as it does a large adsorbed molecule, far too high. This sort of step hasn't been checked against measurements on surfaces. With two or more ligands on the atom, one search alone can miss a far lower form. "], "members": [{"member": "CH₃CN", "note": "[surface] + CH₃CN → [vacancy] + AlF₃(CH₃CN). It starts from a rebuilt surface, 0.97 eV below the prepared one in r²SCAN+rVV10, in which the Al atom has moved 5.5 Å and has 3 F and 3 O as neighbours. Its own record lists a doubt.", "r²SCAN+rVV10": 2.96, "HSE06-D3(BJ)": 2.85, "rev-vdW-DF2": 2.54, "RPBE": 1.72, "ωB97M-V": 2.9}, {"member": "CO", "note": "[surface] + CO → [vacancy] + AlF₃(CO). It starts from a rebuilt surface, 0.97 eV below the prepared one in r²SCAN+rVV10, in which the Al atom has moved 5.5 Å and has 3 F and 3 O as neighbours. Its own record lists a doubt.", "r²SCAN+rVV10": 3.71, "HSE06-D3(BJ)": 3.6, "rev-vdW-DF2": 3.25, "RPBE": 2.35, "ωB97M-V": 3.68}, {"member": "DME", "note": "[surface] + DME → [vacancy] + AlF₃(DME). It starts from a rebuilt surface, 0.97 eV below the prepared one in r²SCAN+rVV10, in which the Al atom has moved 5.5 Å and has 3 F and 3 O as neighbours. Its own record lists a doubt.", "r²SCAN+rVV10": 2.69, "HSE06-D3(BJ)": 2.72, "rev-vdW-DF2": 2.4, "RPBE": 1.96, "ωB97M-V": 2.59}, {"member": "NH₃", "note": "[surface] + NH₃ → [vacancy] + AlF₃(NH₃). It starts from a rebuilt surface, 0.97 eV below the prepared one in r²SCAN+rVV10, in which the Al atom has moved 5.5 Å and has 3 F and 3 O as neighbours. Its own record lists a doubt.", "r²SCAN+rVV10": 2.58, "HSE06-D3(BJ)": 2.47, "rev-vdW-DF2": 2.18, "RPBE": 1.37, "ωB97M-V": 2.51}, {"member": "NMe₃", "note": "[surface] + NMe₃ → [vacancy] + AlF₃(NMe₃). It starts from a rebuilt surface, 0.97 eV below the prepared one in r²SCAN+rVV10, in which the Al atom has moved 5.5 Å and has 3 F and 3 O as neighbours. Its own record lists a doubt.", "r²SCAN+rVV10": 2.33, "HSE06-D3(BJ)": 2.28, "rev-vdW-DF2": 1.99, "RPBE": 1.36, "ωB97M-V": 2.24}, {"member": "N₂H₄", "note": "[surface] + N₂H₄ → [vacancy] + AlF₃(N₂H₄). It starts from a rebuilt surface, 0.97 eV below the prepared one in r²SCAN+rVV10, in which the Al atom has moved 5.5 Å and has 3 F and 3 O as neighbours. Its own record lists a doubt.", "r²SCAN+rVV10": 2.53, "HSE06-D3(BJ)": 2.48, "rev-vdW-DF2": 2.17, "RPBE": 1.4, "ωB97M-V": 2.49}, {"member": "PEt₃", "note": "[surface] + PEt₃ → [vacancy] + AlF₃(PEt₃). It starts from a rebuilt surface, 0.97 eV below the prepared one in r²SCAN+rVV10, in which the Al atom has moved 5.5 Å and has 3 F and 3 O as neighbours. Its own record lists a doubt.", "r²SCAN+rVV10": 2.66, "HSE06-D3(BJ)": 2.51, "rev-vdW-DF2": 2.28, "RPBE": 1.51, "ωB97M-V": 2.65}, {"member": "PMe₃", "note": "[surface] + PMe₃ → [vacancy] + AlF₃(PMe₃). It starts from a rebuilt surface, 0.97 eV below the prepared one in r²SCAN+rVV10, in which the Al atom has moved 5.5 Å and has 3 F and 3 O as neighbours. Its own record lists a doubt.", "r²SCAN+rVV10": 2.78, "HSE06-D3(BJ)": 2.62, "rev-vdW-DF2": 2.38, "RPBE": 1.55, "ωB97M-V": 2.77}, {"member": "THF", "note": "[surface] + THF → [vacancy] + AlF₃(THF). It starts from a rebuilt surface, 0.97 eV below the prepared one in r²SCAN+rVV10, in which the Al atom has moved 5.5 Å and has 3 F and 3 O as neighbours. Its own record lists a doubt.", "r²SCAN+rVV10": 2.65, "HSE06-D3(BJ)": 2.6, "rev-vdW-DF2": 2.29, "RPBE": 1.62, "ωB97M-V": 2.56}, {"member": "TMEDA", "note": "[surface] + TMEDA → [vacancy] + AlF₃(TMEDA). It starts from a rebuilt surface, 0.97 eV below the prepared one in r²SCAN+rVV10, in which the Al atom has moved 5.5 Å and has 3 F and 3 O as neighbours. Its own record lists a doubt.", "r²SCAN+rVV10": 2.15, "HSE06-D3(BJ)": 2.17, "rev-vdW-DF2": 1.9, "RPBE": 1.54, "ωB97M-V": 2.06}, {"member": "en", "note": "[surface] + en → [vacancy] + AlF₃(en). It starts from a rebuilt surface, 0.97 eV below the prepared one in r²SCAN+rVV10, in which the Al atom has moved 5.5 Å and has 3 F and 3 O as neighbours. Its own record lists a doubt.", "r²SCAN+rVV10": 2.26, "HSE06-D3(BJ)": 2.2, "rev-vdW-DF2": 1.94, "RPBE": 1.33, "ωB97M-V": 2.2}, {"member": "py", "note": "[surface] + pyridine → [vacancy] + AlF₃(py). It starts from a rebuilt surface, 0.97 eV below the prepared one in r²SCAN+rVV10, in which the Al atom has moved 5.5 Å and has 3 F and 3 O as neighbours. Its own record lists a doubt.", "r²SCAN+rVV10": 2.45, "HSE06-D3(BJ)": 2.35, "rev-vdW-DF2": 2.05, "RPBE": 1.33, "ωB97M-V": 2.37}], "agreement": {"margin": 0.03, "all methods but RPBE": {"on_each_member's_sign": {"agree": 12, "disagree": 0}, "on_each_pair's_order": {"agree": 58, "disagree": 3, "too_close_to_tell": 5}}, "all methods": {"on_each_member's_sign": {"agree": 12, "disagree": 0}, "on_each_pair's_order": {"agree": 47, "disagree": 10, "too_close_to_tell": 9}}, "HSE06-D3(BJ) against r²SCAN+rVV10": {"on_each_member's_sign": {"agree": 12, "disagree": 0}, "on_each_pair's_order": {"agree": 59, "disagree": 1, "too_close_to_tell": 6}, "mean_difference": -0.075, "mean_absolute_difference_as_percent_of_the_mean_size": 3.1, "mean_absolute_difference_in_changes_between_members_as_percent_of_their_mean_size": 16.1}, "rev-vdW-DF2 against r²SCAN+rVV10": {"on_each_member's_sign": {"agree": 12, "disagree": 0}, "on_each_pair's_order": {"agree": 62, "disagree": 0, "too_close_to_tell": 4}, "mean_difference": -0.365, "mean_absolute_difference_as_percent_of_the_mean_size": 13.8, "mean_absolute_difference_in_changes_between_members_as_percent_of_their_mean_size": 15.8}, "ωB97M-V against r²SCAN+rVV10": {"on_each_member's_sign": {"agree": 12, "disagree": 0}, "on_each_pair's_order": {"agree": 62, "disagree": 0, "too_close_to_tell": 4}, "mean_difference": -0.0608, "mean_absolute_difference_as_percent_of_the_mean_size": 2.3, "mean_absolute_difference_in_changes_between_members_as_percent_of_their_mean_size": 8.7}, "RPBE against r²SCAN+rVV10": {"on_each_member's_sign": {"agree": 12, "disagree": 0}, "on_each_pair's_order": {"agree": 49, "disagree": 8, "too_close_to_tell": 9}, "mean_difference": -1.06, "mean_absolute_difference_as_percent_of_the_mean_size": 40.0, "mean_absolute_difference_in_changes_between_members_as_percent_of_their_mean_size": 58.4}}}]}